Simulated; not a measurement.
{"material": "R-3m As(0001) on I4₁/amd ScVO₄(101)", "family": "metals on semiconductors and insulators", "design": {"substrate": "ScVO4", "film": "As", "fit": 1}, "method": "One abrupt interface between two stoichiometric slabs in vacuum, at 0 K, with the film strained to the substrate. Indices are on the axes of each space group's standard setting. Each crystal was relaxed beforehand in r²SCAN+rVV10 in VASP. The learned potential PET-MAD ranked its faces and endings, and with D3 chose the arrangement, and but for magnetic metals and some other magnets set the film's thinning and inner displacements and each slab's far face, which DFT holds as they are. r²SCAN+rVV10 in our DFT code (PAW, 480 eV, dipole correction) relaxed up to 6 Å on each side of the interface, and the same atoms of each slab alone, for up to three pairs of endings. The values are those of the pair with the highest work of separation less the cost of its two cuts, which is the potential's less what the bare slabs gain in DFT. Band edges are those of the unstrained bulk crystals in HSE06, plus any spin–orbit shift from r²SCAN in VASP, lined up by the atoms' potentials in each slab's middle, and followed to the interface along any field there.", "check_against_measurements": {"summary": "The barriers were compared with published measurements on 249 pairs, whatever face was measured and with a pair's two barriers related by its measured gap, and were 0.45 eV off for electrons and 0.53 for holes (root mean square), with the largest misses on wide gaps. Their differences between two substrates under one metal beat predicting none, though for electrons only narrowly without the gaps of over 5 eV, but those between two metals on one substrate didn't: they were 0.44 eV off against 0.38, though 70% of those measured at 0.2 eV or more had the right sign. The works were compared with those of 62 pairs, mostly from liquid drops on ceramics or glass and then raised by 28% (the median by which the solid metals' calculated surface energies exceed their liquids' measured surface tensions), and were 0.76 J/m² too high on average, most of all on nitrides, SiC and diamond, and their differences were worse than predicting none (1.04 against 0.54 J/m²). The dipole is unchecked. Where two metals' barriers were calculated to differ by 0.65 eV or more, the measured difference was typically a third of that, so a ranking of metals is the calculation's, and may not hold in real contacts. The 25 electron barriers that were calculated at 0.6 eV or less, with 1.5 eV or more for holes, were 0.5 eV too low on average. About a fifth of the library was added after this comparison: most of its magnets, ordered alloys and semimetals, every crystal of over 24 atoms, and those with Pr, Nd or a noble gas. Eleven electron barriers with those metals, seven of them Cr's, were then 0.77 eV off, or 0.43 without Cr on BN, which was 2.2 eV too low. Three more were stopped unfinished.", "properties": {"electron barrier": {"bar": "missed, with an error in a change of substrate of 0.63 eV, against a bar of 0.40 and 1.31 for predicting no change", "least_change_taken_as_resolved": "0.65 eV"}, "hole barrier": {"bar": "missed, with an error in a change of substrate of 0.80 eV, against a bar of 0.40 and 1.71 for predicting no change", "least_change_taken_as_resolved": "0.8 eV"}}, "failed": {"a barrier's change between two metals on one substrate": "an error of 0.44 eV, against a bar of 0.40 and 0.38 for predicting no change", "work of separation": "an error in a change of 1.04 J/m², against a bar of 0.45 and 0.54 for predicting no change"}}, "known_limit": "Against measurements of liquid metals on crystals with a gap, this method's works of separation did worse than predicting no change. They are those of ideal, clean faces, and can be many times the measured ones, above all on diamond, SiC and nitrides.", "warnings": ["Nothing tests how far the two crystals would react in time, or whether this interface could be grown. Other faces, endings or oxygen contents can give very different values."], "caution": "Some of these results are doubtful; see the notes after them.", "substrate": {"formula": "ScVO4", "space_group": "I4_1/amd", "lattice_lengths_A": [6.775, 6.775, 6.118], "face": "(101)", "cells_in_the_ending": 1, "outer_planes_before_relaxing": "Sc, O₃ at 0.4 Å, VO at 1.1 Å, VO at 2.3 Å", "on_the_relaxed_bare_face": "each element's outermost atom lies at a depth of 0.0 Å for O, 0.2 Å for Sc and 0.8 Å for V", "hse06_gap_eV": 4.14, "r2scan_rvv10_gap_without_spin_orbit_coupling_eV": 2.99, "spin_orbit_coupling_included": false, "bare_ionisation_energy_eV": 7.41, "bare_electron_affinity_eV": 3.27}, "film": {"formula": "As", "space_group": "R-3m", "lattice_lengths_A": [3.765, 3.765, 10.711], "face": "(0001)", "cells_in_the_ending": 1, "outer_planes_before_relaxing": "As, As at 1.3 Å", "note": "The lattice lengths are the unstrained crystal's, and the bare levels the strained film's.", "bare_work_function_eV": 4.8}, "fit": "7 cells of As(0001) on 3 of ScVO₄(101), with [10-10] along [010], in 92.8 Å² and 200 atoms; the film is strained by +3.9% and +3.9% in the plane and −7.3% along its normal", "values": {"electron_barrier_eV": 1.59, "hole_barrier_eV": 2.55, "work_of_separation_J_per_m2": 0.41, "shortest_distance_across_A": 2.93, "interface_dipole_eV": -0.06}, "standard_errors": {}, "definitions": {"electron_barrier_eV": "The substrate's conduction edge less the Fermi level.", "hole_barrier_eV": "The Fermi level less the substrate's valence edge.", "work_of_separation_J_per_m2": "The energy to part the interface into two relaxed slabs, with the film still strained.", "shortest_distance_across_A": "The shortest distance between an atom of the substrate and one of the film.", "interface_dipole_eV": "How far joining raises the film's levels against the substrate's, from where a common vacuum level puts them."}, "search": ["the learned potential PET-MAD, with D3's dispersion, relaxed 32 placings, and has a work of separation of 0.42 J/m² for this one", "ScVO₄ ends, before relaxing and in one cell of its face, in Sc, O₃ at 0.4 Å, VO at 1.1 Å, VO at 2.3 Å", "As ends, before relaxing and in one cell of its face, in As, As at 1.3 Å"], "other_endings": [], "bonding": "shortest distance across 2.93 Å (As–Sc, the film's atom first); contacts within 1.17 times their covalent radii and 0.7 Å of both atoms' shortest: As–Sc 3.2 per nm² at 2.93–3.12 Å", "structure": {"cell_A": [[-4.038, 5.44, 0.0], [-8.976, -10.88, 0.0], [0.0, 0.0, 44.8]], "symbols": "Sc O O O O V V O O O O Sc Sc O O O O V V O O O O Sc Sc O O O O V V O O O O Sc Sc O O O O V V O O O O Sc Sc O O O O V V O O O O Sc Sc O O O O V V O O O O Sc Sc O O O O V V O O O O Sc Sc O O O O V V O O O O Sc Sc O O O O V V O O O O Sc Sc O O O O V V O O O O Sc Sc O O O O V V O O O O Sc Sc O O O O V V O O O O Sc As As As As As As As As As As As As As As As As As As As As As As As As As As As As As As As As As As As As As As As As As As As As As As As As As As As As As As As As", "substrate_atoms": 144, "positions_from_the_learned_potential_A": [[-6.03, -4.47, 7.36], [-5.8, 2.42, 7.11], [-3.41, -0.81, 7.12], [-0.41, -0.3, 7.63], [-4.46, -3.31, 7.81], [-3.08, -2.28, 7.88], [-0.31, -0.23, 9.27], [-6.23, -4.62, 9.36], [-2.94, -2.18, 9.61], [-7.39, 0.38, 10.03], [-5.81, -1.74, 10.03], [-4.72, -3.5, 10.34], [-1.97, -1.46, 11.44], [-5.06, -5.4, 11.81], [-6.63, -3.28, 11.81], [-3.78, -2.8, 12.04], [-0.47, -0.35, 12.53], [-6.43, -4.77, 12.59], [-3.59, -2.66, 13.73], [-2.22, -1.65, 13.8], [-6.24, -4.63, 14.28], [-4.96, -2.05, 14.54], [-7.43, 1.29, 14.54], [-0.75, -0.55, 14.86], [-5.23, -3.88, 16.0], [-5.06, 3.05, 16.32], [-2.58, -0.29, 16.32], [-7.07, -5.25, 16.58], [-3.76, -2.79, 17.07], [-2.39, -1.78, 17.14], [-6.88, -5.11, 18.27], [-5.51, -4.09, 18.34], [-2.24, -1.66, 18.84], [-6.61, 0.94, 19.06], [-5.05, -1.16, 19.05], [-4.03, -2.99, 19.41], [-1.24, -0.92, 20.52], [-4.32, -4.84, 20.83], [-5.9, -2.72, 20.83], [-3.13, -2.31, 21.24], [-7.1, -5.28, 21.55], [-5.7, -4.23, 21.61], [-2.91, -2.15, 22.93], [-1.52, -1.13, 22.87], [-5.56, -4.13, 23.26], [-4.18, -1.39, 23.77], [-6.6, 1.84, 23.76], [-7.29, -5.41, 23.6], [-4.38, 0.97, 7.36], [-9.09, -8.46, 7.11], [-10.74, -6.25, 7.12], [-7.74, -5.74, 7.63], [-2.81, 2.13, 7.81], [-10.41, -7.72, 7.88], [-7.64, -5.67, 9.27], [-4.59, 0.82, 9.36], [-10.27, -7.62, 9.61], [-1.7, 0.38, 10.03], [-4.17, 3.7, 10.03], [-3.08, 1.94, 10.34], [-9.3, -6.9, 11.44], [-3.41, 0.04, 11.81], [-4.98, 2.16, 11.81], [-2.13, 2.64, 12.04], [-7.8, -5.79, 12.53], [-4.78, 0.67, 12.59], [-10.92, -8.1, 13.73], [-9.55, -7.09, 13.8], [-4.59, 0.81, 14.28], [-3.31, 3.39, 14.54], [-1.75, 1.29, 14.54], [-8.08, -5.99, 14.86], [-3.59, 1.56, 16.0], [-8.35, -7.83, 16.32], [-9.91, -5.73, 16.32], [-5.43, 0.19, 16.58], [-2.11, 2.65, 17.07], [-9.72, -7.22, 17.14], [-5.23, 0.33, 18.27], [-3.87, 1.35, 18.34], [-9.57, -7.11, 18.84], [-0.92, 0.95, 19.05], [-3.4, 4.28, 19.05], [-2.36, 2.47, 19.44], [-8.56, -6.35, 20.46], [-2.62, 0.63, 20.83], [-4.2, 2.75, 20.82], [-10.31, -7.65, 21.3], [-5.42, 0.19, 21.51], [-4.02, 1.24, 21.58], [-10.24, -7.6, 23.03], [-8.89, -6.59, 23.33], [-3.9, 1.33, 23.23], [-11.63, -6.91, 23.74], [-9.97, -9.12, 23.75], [-5.61, 0.06, 23.54], [-11.71, -4.47, 7.36], [-7.45, -3.02, 7.11], [-9.1, -0.81, 7.12], [-6.09, -0.3, 7.63], [-10.14, -3.31, 7.81], [-8.76, -2.28, 7.88], [-5.99, -0.23, 9.27], [-11.92, -4.62, 9.36], [-8.62, -2.18, 9.61], [-9.03, -5.06, 10.03], [-7.46, -7.18, 10.03], [-10.41, -3.5, 10.34], [-7.65, -1.46, 11.44], [-10.74, -5.4, 11.81], [-8.28, -8.72, 11.81], [-9.46, -2.8, 12.04], [-6.15, -0.35, 12.53], [-12.11, -4.77, 12.59], [-9.27, -2.66, 13.73], [-7.9, -1.65, 13.8], [-11.92, -4.63, 14.28], [-6.6, -7.49, 14.54], [-9.08, -4.15, 14.54], [-6.43, -0.55, 14.86], [-10.92, -3.88, 16.0], [-6.71, -2.39, 16.32], [-8.27, -0.29, 16.32], [-12.76, -5.25, 16.58], [-9.44, -2.79, 17.07], [-8.08, -1.78, 17.14], [-12.56, -5.11, 18.27], [-11.2, -4.09, 18.34], [-7.93, -1.66, 18.84], [-8.26, -4.5, 19.06], [-6.71, -6.6, 19.06], [-9.7, -2.98, 19.44], [-6.94, -0.92, 20.53], [-9.95, -4.82, 20.87], [-7.5, -8.13, 20.87], [-8.75, -2.26, 21.27], [-12.74, -5.24, 21.48], [-11.35, -4.21, 21.62], [-8.57, -2.13, 22.98], [-7.17, -1.1, 23.01], [-11.28, -4.16, 23.27], [-5.84, -6.86, 23.79], [-8.26, -3.61, 23.76], [-13.01, -5.44, 23.52], [-11.71, -5.84, 37.69], [-10.81, -3.76, 36.45], [-9.92, -1.7, 34.3], [-11.72, -5.84, 33.08], [-10.82, -3.77, 30.99], [-9.92, -1.7, 29.76], [-11.66, -5.82, 27.62], [-10.8, -3.76, 26.33], [-5.88, 2.71, 37.69], [-0.94, -0.65, 36.45], [-9.02, -9.47, 34.3], [-5.88, 2.71, 33.08], [-0.95, -0.66, 30.99], [-9.03, -9.47, 29.76], [-5.92, 2.69, 27.52], [-0.89, -0.63, 26.37], [-2.29, 1.16, 37.69], [-10.36, -7.65, 36.45], [-9.47, -5.59, 34.3], [-2.29, 1.15, 33.08], [-10.37, -7.66, 30.99], [-9.48, -5.58, 29.77], [-2.28, 1.17, 27.52], [-10.33, -7.61, 26.36], [-4.98, -5.06, 37.69], [-4.08, -2.98, 36.45], [-3.19, -0.92, 34.3], [-4.99, -5.07, 33.08], [-4.09, -2.99, 30.99], [-3.2, -0.92, 29.76], [-4.94, -5.06, 27.63], [-4.14, -3.01, 26.31], [-5.43, -1.17, 37.69], [-4.53, 0.9, 36.45], [-3.64, 2.96, 34.3], [-5.43, -1.18, 33.08], [-4.54, 0.89, 30.99], [-3.64, 2.97, 29.76], [-5.44, -1.22, 27.64], [-4.6, 0.84, 26.37], [-8.12, -7.39, 37.69], [-7.22, -5.32, 36.45], [-6.33, -3.25, 34.3], [-8.13, -7.4, 33.08], [-7.23, -5.32, 30.99], [-6.33, -3.25, 29.77], [-8.11, -7.44, 27.64], [-7.23, -5.33, 26.5], [-8.57, -3.51, 37.69], [-7.67, -1.43, 36.45], [-6.78, 0.63, 34.3], [-8.58, -3.51, 33.08], [-7.68, -1.44, 30.99], [-6.78, 0.63, 29.76], [-8.59, -3.49, 27.61], [-7.66, -1.43, 26.39]], "relaxed_positions_A": [[-6.03, -4.47, 7.36], [-5.8, 2.42, 7.11], [-3.41, -0.81, 7.12], [-0.41, -0.3, 7.63], [-4.46, -3.31, 7.81], [-3.08, -2.28, 7.88], [-0.31, -0.23, 9.27], [-6.23, -4.62, 9.36], [-2.94, -2.18, 9.61], [-7.39, 0.38, 10.03], [-5.81, -1.74, 10.03], [-4.72, -3.5, 10.34], [-1.97, -1.46, 11.44], [-5.06, -5.4, 11.81], [-6.63, -3.28, 11.81], [-3.78, -2.8, 12.04], [-0.47, -0.35, 12.53], [-6.43, -4.77, 12.59], [-3.59, -2.66, 13.73], [-2.22, -1.65, 13.8], [-6.24, -4.63, 14.28], [-4.96, -2.05, 14.54], [-7.43, 1.29, 14.54], [-0.75, -0.55, 14.86], [-5.23, -3.88, 16.0], [-5.06, 3.05, 16.32], [-2.58, -0.29, 16.32], [-7.07, -5.25, 16.58], [-3.76, -2.79, 17.07], [-2.39, -1.78, 17.14], [-6.88, -5.11, 18.27], [-5.51, -4.09, 18.34], [-2.23, -1.65, 18.84], [-6.61, 0.95, 19.05], [-5.04, -1.16, 19.05], [-4.03, -2.99, 19.42], [-1.24, -0.92, 20.51], [-4.3, -4.84, 20.84], [-5.88, -2.72, 20.84], [-3.11, -2.3, 21.22], [-7.08, -5.26, 21.52], [-5.69, -4.22, 21.61], [-2.9, -2.16, 22.92], [-1.51, -1.13, 22.89], [-5.57, -4.13, 23.26], [-4.19, -1.41, 23.74], [-6.61, 1.83, 23.73], [-7.28, -5.41, 23.57], [-4.38, 0.97, 7.36], [-9.09, -8.46, 7.11], [-10.74, -6.25, 7.12], [-7.74, -5.74, 7.63], [-2.81, 2.13, 7.81], [-10.41, -7.72, 7.88], [-7.64, -5.67, 9.27], [-4.59, 0.82, 9.36], [-10.27, -7.62, 9.61], [-1.7, 0.38, 10.03], [-4.17, 3.7, 10.03], [-3.08, 1.94, 10.34], [-9.3, -6.9, 11.44], [-3.41, 0.04, 11.81], [-4.98, 2.16, 11.81], [-2.13, 2.64, 12.04], [-7.8, -5.79, 12.53], [-4.78, 0.67, 12.59], [-10.92, -8.1, 13.73], [-9.55, -7.09, 13.8], [-4.59, 0.81, 14.28], [-3.31, 3.39, 14.54], [-1.75, 1.29, 14.54], [-8.08, -5.99, 14.86], [-3.59, 1.56, 16.0], [-8.35, -7.83, 16.32], [-9.91, -5.73, 16.32], [-5.43, 0.19, 16.58], [-2.11, 2.65, 17.07], [-9.72, -7.22, 17.14], [-5.23, 0.33, 18.27], [-3.87, 1.35, 18.34], [-9.56, -7.1, 18.84], [-0.93, 0.95, 19.04], [-3.4, 4.28, 19.04], [-2.37, 2.46, 19.43], [-8.57, -6.36, 20.49], [-2.63, 0.62, 20.83], [-4.2, 2.74, 20.82], [-10.35, -7.69, 21.24], [-5.42, 0.19, 21.5], [-4.02, 1.23, 21.58], [-10.23, -7.6, 22.96], [-8.86, -6.58, 23.13], [-3.9, 1.32, 23.23], [-11.6, -6.89, 23.7], [-9.95, -9.1, 23.71], [-5.62, 0.05, 23.54], [-11.71, -4.47, 7.36], [-7.45, -3.02, 7.11], [-9.1, -0.81, 7.12], [-6.09, -0.3, 7.63], [-10.14, -3.31, 7.81], [-8.76, -2.28, 7.88], [-5.99, -0.23, 9.27], [-11.92, -4.62, 9.36], [-8.62, -2.18, 9.61], [-9.03, -5.06, 10.03], [-7.46, -7.18, 10.03], [-10.41, -3.5, 10.34], [-7.65, -1.46, 11.44], [-10.74, -5.4, 11.81], [-8.28, -8.72, 11.81], [-9.46, -2.8, 12.04], [-6.15, -0.35, 12.53], [-12.11, -4.77, 12.59], [-9.27, -2.66, 13.73], [-7.9, -1.65, 13.8], [-11.92, -4.63, 14.28], [-6.6, -7.49, 14.54], [-9.08, -4.15, 14.54], [-6.43, -0.55, 14.86], [-10.92, -3.88, 16.0], [-6.71, -2.39, 16.32], [-8.27, -0.29, 16.32], [-12.76, -5.25, 16.58], [-9.44, -2.79, 17.07], [-8.08, -1.78, 17.14], [-12.56, -5.11, 18.27], [-11.2, -4.09, 18.34], [-7.92, -1.66, 18.84], [-8.26, -4.5, 19.05], [-6.7, -6.6, 19.05], [-9.7, -2.98, 19.44], [-6.94, -0.93, 20.53], [-9.96, -4.82, 20.86], [-7.5, -8.13, 20.86], [-8.75, -2.26, 21.24], [-12.75, -5.24, 21.48], [-11.35, -4.21, 21.61], [-8.57, -2.14, 22.96], [-7.17, -1.11, 22.98], [-11.28, -4.16, 23.26], [-5.85, -6.87, 23.75], [-8.27, -3.62, 23.72], [-13.0, -5.43, 23.52], [-11.71, -5.82, 37.72], [-10.81, -3.75, 36.48], [-9.92, -1.69, 34.34], [-11.72, -5.83, 33.11], [-10.82, -3.76, 31.03], [-9.93, -1.68, 29.8], [-11.67, -5.81, 27.65], [-10.8, -3.75, 26.34], [-5.88, 2.72, 37.72], [-0.94, -0.64, 36.48], [-9.02, -9.46, 34.34], [-5.88, 2.72, 33.11], [-0.95, -0.65, 31.03], [-9.03, -9.46, 29.8], [-5.91, 2.69, 27.56], [-0.9, -0.64, 26.39], [-2.29, 1.17, 37.72], [-10.36, -7.63, 36.48], [-9.47, -5.57, 34.34], [-2.29, 1.16, 33.11], [-10.37, -7.64, 31.03], [-9.48, -5.57, 29.8], [-2.28, 1.16, 27.57], [-10.35, -7.62, 26.37], [-4.98, -5.05, 37.72], [-4.08, -2.97, 36.48], [-3.19, -0.91, 34.34], [-4.99, -5.05, 33.11], [-4.09, -2.98, 31.03], [-3.2, -0.9, 29.8], [-4.94, -5.06, 27.65], [-4.13, -3.01, 26.31], [-5.43, -1.16, 37.72], [-4.53, 0.91, 36.48], [-3.64, 2.98, 34.34], [-5.43, -1.17, 33.11], [-4.54, 0.91, 31.03], [-3.65, 2.99, 29.8], [-5.43, -1.21, 27.66], [-4.58, 0.85, 26.38], [-8.12, -7.38, 37.72], [-7.22, -5.3, 36.48], [-6.33, -3.24, 34.34], [-8.13, -7.38, 33.11], [-7.23, -5.31, 31.03], [-6.34, -3.24, 29.8], [-8.12, -7.43, 27.66], [-7.23, -5.33, 26.5], [-8.57, -3.49, 37.72], [-7.67, -1.42, 36.48], [-6.78, 0.65, 34.34], [-8.58, -3.5, 33.11], [-7.68, -1.43, 31.03], [-6.79, 0.65, 29.8], [-8.58, -3.49, 27.63], [-7.66, -1.42, 26.39]], "largest_force_eV_per_A": 0.03}, "notes_on_the_results": {"warnings": ["As has few states at its Fermi level, which its faces, strain or doping can therefore move, and it's calculated without spin–orbit coupling."]}, "run_times": ["structure search with the learned potential PET-MAD and D3 (200 atoms): 398 s on 16 vCPUs (Intel Xeon).", "r²SCAN+rVV10 potentials and edges of a bulk crystal in our DFT code (12 atoms): 7 s on 16 vCPUs (AMD EPYC).", "HSE06 band edges of a bulk crystal in our DFT code (12 atoms): 10 s on 16 vCPUs (AMD EPYC).", "r²SCAN+rVV10 relaxation of a slab in our DFT code, 3 runs (56 to 200 atoms): 62 to 1,226 s each on 16 vCPUs (Intel Xeon).", "r²SCAN+rVV10 single point of a slab in our DFT code, 2 runs (144 to 200 atoms): 148 to 660 s each on 60 vCPUs (Intel Xeon).", "r²SCAN+rVV10 single point of a slab in our DFT code (56 atoms): 109 s on 16 vCPUs (Intel Xeon)."]}